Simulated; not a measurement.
{"property": "segregation of a dopant, solute or vacancy to a planar fault", "host": "W", "host_structure": "bcc", "fault": "coherent twin boundary on (1 1 2)", "guest": "P on a site of W", "series": ["Guests on sites of W at the coherent twin boundary on (1 1 2) in bcc W"], "definition": "A segregation energy is that of the cell with the guest at a site, less that with it at the reference, 9.1 Å from the fault's middle. A negative one means that the fault binds the guest. The crystal is mirrored across the boundary.", "method": "r²SCAN, with plane waves and PAW, in a fixed periodic cell of 168 sites, in which the faults lie 18 Å apart and the guest 9.0 Å from its images. The learned potential PET-MAD, which knows no charge, relaxed 15 starts, with the guest or its neighbours pushed off each site. r²SCAN relaxed every atom, from each ideal site, keeping each start's symmetry, with each grain's centre held sideways. The plane waves faded out smoothly about a cutoff of 330 eV, with Gaussian smearing of 0.2 eV, and energies are taken to zero width. It was relaxed on 4×4×1 k-points, and its energy is on 7×7×2. The DFT code's search for lower electronic states ran on each final structure, on the coarser mesh, and included magnetic ones. PBEsol and RPBE repeated the main sites as single points on r²SCAN's structures, at 330 and 330 eV. The structures were scaled by 0.995 for PBEsol and 1.009 for RPBE, which brings the pure host to that functional's own volume. There is no spin–orbit coupling, and no vibration or temperature. Neighbours are listed out to 3.35 Å, or to 1.22 times the nearest one's distance if that is more.", "known_errors": "These segregation energies haven't been checked against measurements. Wider or longer cells, or denser k-meshes, moved the energies of ten substitutional solutes in nonmagnetic elemental metals by 0.005 eV (5%) on average, and at most by 0.02. Larger cells weren't tried in compounds. A search with three times the starts and no symmetry changed one of 13 cases drawn at random, none of them an interstitial, by over 0.01 eV. That was Ni in TiN, by 0.06, which can leave its site in several directions. A metal's expansion is an estimate, corrected by the finer mesh's stress and a guessed stiffness, and can differ by 0.05 Å from its relaxed structure's.", "segregation_energy_on_the_site_nearest_the_fault's_middle_eV": {"r2SCAN": -0.158, "PBEsol": -0.109, "RPBE": -0.116}, "agreement": "The methods agree on the sign. They span 0.049, or 38% of their mean size.", "lowest_site_near_the_fault": {"height_ang": -1.37, "segregation_energy_eV": {"r2SCAN": -0.693, "PBEsol": -0.572, "RPBE": -0.595}}, "sites": [{"height_ang": 0.0, "segregation_energy_eV": {"r2SCAN": -0.158, "PBEsol": -0.109, "RPBE": -0.116}, "r2SCAN": {"without_the_guest": {"neighbours_ang": "2 W at 2.744, 6 W at 2.787, 4 W at 3.190, 2 W at 3.215", "bader_charge_e": 0.02}, "neighbours_ang": "1 W at 2.691, 2 W at 2.705, 1 W at 2.729, 4 W at 2.762, 4 W at 3.207, 2 W at 3.237", "move_off_the_site_ang": 0.0, "bader_charge_e": -0.94, "segregation_on_the_coarser_mesh_eV": -0.154}}, {"height_ang": -1.37, "segregation_energy_eV": {"r2SCAN": -0.693, "PBEsol": -0.572, "RPBE": -0.595}, "r2SCAN": {"without_the_guest": {"neighbours_ang": "1 W at 2.721, 2 W at 2.729, 3 W at 2.743, 2 W at 2.788, 1 W at 3.154, 2 W at 3.161, 2 W at 3.190", "bader_charge_e": -0.02}, "neighbours_ang": "1 W at 2.594, 2 W at 2.652, 1 W at 2.681, 1 W at 2.700, 1 W at 2.768, 2 W at 2.850, 1 W at 3.050, 2 W at 3.124, 2 W at 3.264", "move_off_the_site_ang": 0.11, "bader_charge_e": -0.98, "segregation_on_the_coarser_mesh_eV": -0.687}}, {"height_ang": -2.63, "segregation_energy_eV": {"r2SCAN": 0.031}, "r2SCAN": {"without_the_guest": {"neighbours_ang": "2 W at 2.729, 3 W at 2.743, 2 W at 2.752, 1 W at 2.785, 4 W at 3.163, 1 W at 3.172, 1 W at 3.215", "bader_charge_e": 0.0}, "neighbours_ang": "2 W at 2.698, 2 W at 2.719, 2 W at 2.753, 2 W at 2.766, 2 W at 3.145, 1 W at 3.155, 2 W at 3.181, 1 W at 3.279", "move_off_the_site_ang": 0.02, "bader_charge_e": -0.93, "segregation_on_the_coarser_mesh_eV": 0.039}}, {"height_ang": -7.81, "segregation_energy_eV": {"r2SCAN": 0.004}, "r2SCAN": {"without_the_guest": {"neighbours_ang": "7 W at 2.745, 1 W at 2.749, 6 W at 3.170", "bader_charge_e": 0.0}, "neighbours_ang": "1 W at 2.719, 4 W at 2.737, 1 W at 2.740, 2 W at 2.745, 1 W at 3.154, 2 W at 3.165, 3 W at 3.175", "move_off_the_site_ang": 0.01, "bader_charge_e": -0.93, "segregation_on_the_coarser_mesh_eV": 0.023}}, {"height_ang": -9.11, "role": "the reference", "stands_at_eV": 0.0, "r2SCAN": {"without_the_guest": {"neighbours_ang": "8 W at 2.745, 6 W at 3.169", "bader_charge_e": 0.0}, "neighbours_ang": "2 W at 2.729, 6 W at 2.740, 2 W at 3.163, 4 W at 3.171", "move_off_the_site_ang": 0.0, "bader_charge_e": -0.93}}], "relaxation_volume_at_the_reference_from_the_cell's_pressure_r2SCAN_ang3": -3.9, "clean_fault_r2SCAN": {"energy_mJ_per_m2": 827, "expansion_along_the_normal_ang": 0.09, "volume_for_each_site_ang3": 16.0}, "perfect_crystal_r2SCAN": {"space_group": "Im-3m (229)", "unstrained_cell_to_which_the_indices_refer": {"a_ang": 3.169, "b_ang": 3.169, "c_ang": 3.169, "alpha": 90.0, "beta": 90.0, "gamma": 90.0}, "bulk_modulus_at_fixed_shape_and_sites_GPa": 319}, "structures_r2SCAN": {"about": "The atoms are those nearest the guest, in Å from it, with z along the fault's normal.", "cell_ang": [[0.0, -8.963, 0.0], [8.233, 4.482, 0.0], [0.0, 0.0, 36.425]], "at_a_height_of_0.0_ang": ["P 0.000 0.000 0.000", "W 2.691 0.000 0.000", "W -0.875 0.000 -2.560", "W -0.875 0.000 2.560", "W -2.729 0.000 0.000", "W 0.912 -2.224 -1.360", "W 0.912 -2.224 1.360", "W 0.912 2.224 -1.360", "W 0.912 2.224 1.360", "W -1.828 2.259 -1.356", "W -1.828 2.259 1.356", "W -1.828 -2.259 -1.356", "W -1.828 -2.259 1.356", "W 1.855 0.000 -2.653", "W 1.855 0.000 2.653", "W -0.020 -4.482 0.000", "W -3.641 0.000 -2.618", "W -3.641 0.000 2.618", "W 3.662 -2.233 -1.362", "W 3.662 -2.233 1.362", "W 3.662 2.233 -1.362", "W 3.662 2.233 1.362", "W 0.026 -2.240 -3.920", "W 0.026 -2.240 3.920", "W 0.026 2.240 -3.920", "W 0.026 2.240 3.920"], "at_the_reference": ["P 0.000 0.000 0.000", "W -0.913 0.000 -2.572", "W 0.913 0.000 2.572", "W 2.737 0.000 0.001", "W -2.737 0.000 -0.001", "W -0.913 2.242 1.286", "W 0.913 2.242 -1.286", "W -0.913 -2.242 1.286", "W 0.913 -2.242 -1.286", "W -1.828 0.000 2.581", "W 1.828 0.000 -2.581", "W -1.835 2.240 -1.291", "W 1.835 2.240 1.291", "W -1.835 -2.240 -1.291", "W 1.835 -2.240 1.291", "W -3.648 -2.236 1.291", "W 3.648 2.236 -1.291", "W -3.648 2.236 1.291", "W 3.648 -2.236 -1.291", "W 0.003 2.239 3.868", "W -0.003 2.239 -3.868", "W 0.003 -2.239 3.868", "W -0.003 -2.239 -3.868", "W 3.663 0.000 2.576", "W -3.663 0.000 -2.576", "W 0.000 -4.482 0.000"]}, "run_times": ["r²SCAN relaxation of the perfect crystal, in the DFT code (1 atoms): 11 s on 8 vCPUs (AMD EPYC).", "a search of a boundary's structures on the learned potential PET-MAD (28 atoms): 39 s on 16 vCPUs (Intel Xeon).", "r²SCAN relaxation of a fault, with single points of it and of the perfect crystal, in the DFT code (28 atoms): 978 s on 16 vCPUs (AMD EPYC).", "a search of a guest's sites and forms on the learned potential PET-MAD (168 atoms): 104 s on 16 vCPUs (AMD EPYC 9755).", "r²SCAN runs of the wide cell without a guest, in the DFT code, 2 runs (168 atoms): 149 to 742 s each on 16 vCPUs (AMD EPYC, Intel Xeon).", "r²SCAN relaxation and single point of a guest at one site, in the DFT code, 5 runs (168 atoms): 69 to 75 s each on one H100.", "PBEsol search for the perfect crystal's volume, in the DFT code (1 atoms): 5 s on 8 vCPUs (AMD EPYC).", "PBEsol single points on r²SCAN's structures, in the DFT code, 3 runs (168 atoms): 32 to 41 s each on one H100.", "RPBE search for the perfect crystal's volume, in the DFT code (1 atoms): 5 s on 8 vCPUs (AMD EPYC).", "RPBE single points on r²SCAN's structures, in the DFT code, 3 runs (168 atoms): 30 to 42 s each on one H100."]}